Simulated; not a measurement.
{"formula": "SnTc2F8", "space_group": "C2/m", "property": "magnetic ground state among collinear orders", "method": {"name": "r²SCAN+rVV10", "program": "our DFT code", "known_error": "On insulators without a U in our tests, it told rightly whether a magnet has a net moment or is an antiferromagnet in 124 of 135, missed measured ordered moments by 0.4 μB on average, and gave an order to 9 of 22 that really have none. Its competing phases and elements may have used any of our builds. Put on one zero, their energies agreed within 0.13 meV per atom in nine of ten, but about one magnetic run in fifty ended in another state."}, "notes": ["The moments are spins alone, and a site's is that within a sphere whose radius is about 0.4 of its atom's shortest bond. That holds only a third to three quarters of a 4d or 5d ion's spin.", "A label such as F1 counts that element's sites, in the structure's order.", "The values with spin–orbit coupling rest on a further run, with no atom moved and the spins started along c. All the others leave it out.", "Without a U, the gap in r²SCAN+rVV10 of a compound with moments on an open d shell can be several times too narrow."], "caution": "Some of these results are doubtful; see the notes after them.", "values": {"magnetic_order": "antiferromagnetic", "kind_of_order_is_decided_in_this_method": true, "net_moment_μB_per_formula_unit": 0.0, "site_moments_μB": {"Tc": [0.93, -0.93], "F1": [0.06, -0.06], "F2": [0.04, -0.04], "F3": [0.06, -0.06]}, "with_spin_orbit": {"sizes_of_spin_moments_μB": {"Tc": 0.93}}, "without_it_on_the_same_k_points": {"sizes_of_spin_moments_μB": {"Tc": 0.93}}, "list_of_orders": [{"order": "the ground state's order (spins opposed in all of the Tc–Tc pairs at 2.13 Å, none at 3.52 Å and all at 5.18 Å)", "energy_meV_per_magnetic_atom": -137}, {"order": "spins opposed in all of the Tc–Tc pairs at 2.13 Å, all at 3.52 Å and none at 5.18 Å", "energy_meV_per_magnetic_atom": -137}, {"order": "spins opposed in all of the Tc–Tc pairs at 2.13 Å, none at 3.52 Å and half at 5.18 Å", "energy_meV_per_magnetic_atom": -137}, {"order": "spins opposed in all of the Tc–Tc pairs at 2.13 Å, all at 3.52 Å and half at 5.18 Å", "energy_meV_per_magnetic_atom": -137}, {"order": "parallel spins (0.6 μB on Tc)", "energy_meV_per_magnetic_atom": 0}]}, "structure": {"cell": {"a": 8.166, "b": 7.921, "c": 5.301, "beta": 112.98}, "sites": [["Sn", "2a", 0, 0, 0], ["Tc", "4i", 0.4365, 0, 0.7815], ["F", "4i", 0.1913, 0, 0.7359], ["F", "4i", 0.3434, 0, 0.2933], ["F", "8j", 0.0764, 0.2585, 0.2722]], "relaxed_in": "r²SCAN+rVV10", "starting_structure": "a guess, made by putting other elements into another crystal's structure, and relaxing or resizing it with learned potentials"}, "ground_state": {"method": "r²SCAN+rVV10", "program": "our DFT code", "energy_above_hull_meV_per_atom": 6}, "repeats": [{"of": "relaxation and ground state", "report": ["VASP relaxed SnTc₂F₈ again in r²SCAN+rVV10, from our DFT code's structure but with its own starting spins, with VASP's own PAW files and energies of the elements. Our DFT code's values are in brackets.", "It has space group C2/m, with a = 8.171 Å (8.166 Å), b = 7.927 Å (7.921 Å), c = 5.304 Å (5.301 Å), β = 113.05° (112.98°), and no atom shifted by more than 0.004 Å within the cell.", "Formation energy: −2.332 eV per atom (−2.315).", "Volume: 14.37 Å³ per atom (14.35).", "Gap: 2.14 eV (2.18).", "Net moment: 0.00 μB per formula unit (0.00).", "Largest site moment: 0.94 μB (0.93).", "Magnetism: antiferromagnetic, with no net moment. Spins are opposed in all of the Tc–Tc pairs at 2.14 Å. The spins form alternating (001) layers, 2.1 to 2.7 Å apart. The moments within atomic spheres, whose radii are about 0.4 of each atom's shortest bond and so grow with it, are Tc ±0.94, F1 ±0.06, F2 ±0.03, F3 ±0.06 μB.", "This is the lowest state found from 14 collinear starts. On the structure relaxed from parallel spins, rougher runs with fewer k-points give the states these energies in meV per Tc, by the share of Tc–Tc pairs that are opposed: all at 2.13 Å, all at 3.53 Å and none at 5.18 Å, −137; all at 2.13 Å, none at 3.53 Å and all at 5.18 Å, −137; this order (all at 2.13 Å, all at 3.53 Å and all at 5.18 Å), −136; all at 2.13 Å, none at 3.53 Å and none at 5.18 Å, −136; parallel (0.6 μB on Tc), 0. With each relaxed and with the full k-points, this state lies 137 meV per Tc below parallel spins. The order that is lowest in the list has no final run to set against this one, so the pattern of the opposed spins is in doubt. The list leaves out further states, from −134 up."], "run_times": {"this_calculation": ["VASP, r²SCAN+rVV10 single point, 14 runs (light settings): from 2.8 min (11 atoms, 48 k-points) to 17 min (22 atoms, 24 k-points, spin-polarised) on 4 vCPUs, summing to 81 min.", "VASP, r²SCAN+rVV10 single point, 9 runs (spin-polarised): from 2.9 min (22 atoms, 30 k-points, light settings) to 13 min (11 atoms, 144 k-points) on 16 vCPUs, summing to 56 min.", "The learned potential PET-OMat, finite-difference Hessian to precondition DFT's relaxation, 9 runs (11 atoms): 6 to 9 s each on 4 vCPUs (AMD EPYC), summing to 71 s.", "VASP, r²SCAN+rVV10 relaxation, 9 runs (11 atoms): from 4.4 min (60 k-points, 3 steps) to 65 min (60 k-points, spin-polarised, 10 steps) on 16 vCPUs, summing to 2.6 h.", "VASP, r²SCAN+rVV10 single point with band energies (11 atoms, 120 k-points, bands at 127 k-points, spin-polarised): 26 min on 16 vCPUs (AMD EPYC).", "Together these used 68 vCPU-hours."]}}], "notes_on_the_results": {"notes": ["By their coarse meshes of k-points, the list's energies can be several meV off.", "Spins are opposed in all of the Tc–Tc pairs at 2.14 Å.", "This is the lowest state found from 14 collinear starts. The list's distances and energies, per Tc, are from rougher runs with fewer k-points, on the structure relaxed from parallel spins. With the two compared states relaxed and with the full k-points, this state lies 137 meV per Tc below parallel spins. The list leaves out further states, from −137 up."]}}